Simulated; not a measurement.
{"series": "Selective deposition: MoO₂Cl₂ [dichlorodioxomolybdenum] on a layer of HexSH [hexanethiol] on each surface", "what_changes": "the surface", "about": "These values are gathered from the members' own records, and the series may have further members that aren't given here. A pair of members is compared in the methods that have both. The methods disagree on it if two put it in opposite orders, each by more than any stated margin, and it's otherwise too close to tell if one is within that margin. Signs are counted likewise. A percentage is null where the mean size is within the margin. Agreement between methods doesn't show that they're right.", "quantities": [{"quantity": "the whole precursor's adsorption energy on the full layer, in eV", "methods_and_checks": ["Plane-wave PAW DFT on slabs in the DFT code. Learned potentials proposed the structures, r²SCAN+rVV10 converged them, and any other method is a single point on those. Energies have no zero-point terms. Each member has the fastest of its searched reactions, by transition-state theory at 250 °C and 10 Pa, so the sort can change along the series. A product can fall back until its by-product leaves, or until a further step uses it up, which is assumed to take a second. An H atom that splits off an arriving molecule on a metal is assumed not to return. The layer is one packing in a small periodic cell, on an ideal slab, and a missing molecule repeats in every cell. A real layer has a range of gaps, and boundaries and dirt, and can spread aside to make room. A co-reactant can also change it, as by hydrolysing a silane's remaining ligands. So these numbers don't say whether a real film grows. No barrier in a layer has been checked against a measurement. Forty cases on layers were searched again, from another seed and with twice the effort. In r²SCAN+rVV10, 76 bound states moved by 0.06 eV on average (5% of the binding), and three were lower by 0.2 to 0.9 eV. 126 reactions' tops moved by 0.15 eV (13% of their mean distance from the gas's level): 12 were lower by 0.2 to 1.3 eV, and 14 higher by 0.2 to 1.0. So the fastest rate at 250 °C moved over a hundredfold on 17 of 75 faces. Both searches share their potentials and their rules for sites, and can miss the same path. These are calculated steps on ideal slabs, and no forecast of whether or where a film grows, even where the methods agree. A rule that we built on such steps called 22 of 50 published cases of selective deposition rightly (44%), where always saying “no selectivity” gets 25."], "members": [{"member": "amorphous Al₂O₃ with 7.2 OH per nm²", "r²SCAN+rVV10": -0.52, "rev-vdW-DF2": -0.31, "optB88-vdW": -0.5, "HSE06-D3(BJ)": -0.74, "ωB97M-V": -0.54}, {"member": "bare Mo(110)", "note": "It binds more strongly beyond a barrier to its entry.", "r²SCAN+rVV10": -0.69, "rev-vdW-DF2": -0.57, "optB88-vdW": -0.7}, {"member": "bare TiN(100)", "r²SCAN+rVV10": -0.36, "rev-vdW-DF2": -0.3, "optB88-vdW": -0.44}], "agreement": {"margin": 0.1, "all methods": {"on_each_member's_sign": {"agree": 3, "disagree": 0}, "on_each_pair's_order": {"agree": 2, "disagree": 0, "too_close_to_tell": 1}}, "rev-vdW-DF2 against r²SCAN+rVV10": {"on_each_member's_sign": {"agree": 3, "disagree": 0}, "on_each_pair's_order": {"agree": 2, "disagree": 0, "too_close_to_tell": 1}, "mean_difference": 0.13, "mean_absolute_difference_as_percent_of_the_mean_size": 24.8, "mean_absolute_difference_in_changes_between_members_as_percent_of_their_mean_size": 45.5}, "optB88-vdW against r²SCAN+rVV10": {"on_each_member's_sign": {"agree": 3, "disagree": 0}, "on_each_pair's_order": {"agree": 2, "disagree": 0, "too_close_to_tell": 1}, "mean_difference": -0.0233, "mean_absolute_difference_as_percent_of_the_mean_size": 7.0, "mean_absolute_difference_in_changes_between_members_as_percent_of_their_mean_size": 30.3}}}, {"quantity": "the energy of the fastest reaction's top on the full layer, from the reactants, in eV", "methods_and_checks": ["Plane-wave PAW DFT on slabs in the DFT code. Learned potentials proposed the structures, r²SCAN+rVV10 converged them, and any other method is a single point on those. Energies have no zero-point terms. Each member has the fastest of its searched reactions, by transition-state theory at 250 °C and 10 Pa, so the sort can change along the series. A product can fall back until its by-product leaves, or until a further step uses it up, which is assumed to take a second. An H atom that splits off an arriving molecule on a metal is assumed not to return. The layer is one packing in a small periodic cell, on an ideal slab, and a missing molecule repeats in every cell. A real layer has a range of gaps, and boundaries and dirt, and can spread aside to make room. A co-reactant can also change it, as by hydrolysing a silane's remaining ligands. So these numbers don't say whether a real film grows. No barrier in a layer has been checked against a measurement. Forty cases on layers were searched again, from another seed and with twice the effort. In r²SCAN+rVV10, 76 bound states moved by 0.06 eV on average (5% of the binding), and three were lower by 0.2 to 0.9 eV. 126 reactions' tops moved by 0.15 eV (13% of their mean distance from the gas's level): 12 were lower by 0.2 to 1.3 eV, and 14 higher by 0.2 to 1.0. So the fastest rate at 250 °C moved over a hundredfold on 17 of 75 faces. Both searches share their potentials and their rules for sites, and can miss the same path. These are calculated steps on ideal slabs, and no forecast of whether or where a film grows, even where the methods agree. A rule that we built on such steps called 22 of 50 published cases of selective deposition rightly (44%), where always saying “no selectivity” gets 25."], "members": [{"member": "amorphous Al₂O₃ with 7.2 OH per nm²", "note": "[C₆H₁₃S]* + MoO₂Cl₂ → Cl* + [C₆H₁₃S]MoO₂Cl, where the inhibitor's group is in square brackets. Its top is a constrained structure, and no saddle. Somewhere on its path other bonds changed too, or an inhibitor was pushed up.", "r²SCAN+rVV10": -0.12, "rev-vdW-DF2": 0.01, "optB88-vdW": -0.21, "HSE06-D3(BJ)": -0.3, "ωB97M-V": -0.14}, {"member": "bare Mo(110)", "note": "MoO₂Cl₂ → MoO₂Cl₂*, between the inhibitors. Its top is a constrained structure, and no saddle. Somewhere on its path inhibitors have moved across the face, with no barrier calculated for that. Somewhere on its path other bonds changed too, or an inhibitor was pushed up.", "r²SCAN+rVV10": 1.14, "rev-vdW-DF2": 1.6, "optB88-vdW": 1.4}, {"member": "bare TiN(100)", "note": "[C₆H₁₃S]* + MoO₂Cl₂ → Cl* + [C₆H₁₃S]MoO₂Cl, where the inhibitor's group is in square brackets. Its top is a constrained structure, and no saddle.", "r²SCAN+rVV10": 1.53, "rev-vdW-DF2": 1.73, "optB88-vdW": 1.55}], "agreement": {"margin": 0.1, "all methods": {"on_each_member's_sign": {"agree": 2, "disagree": 0, "too_close_to_tell": 1}, "on_each_pair's_order": {"agree": 3, "disagree": 0}}, "rev-vdW-DF2 against r²SCAN+rVV10": {"on_each_member's_sign": {"agree": 2, "disagree": 0, "too_close_to_tell": 1}, "on_each_pair's_order": {"agree": 3, "disagree": 0}, "mean_difference": 0.263, "mean_absolute_difference_as_percent_of_the_mean_size": 28.3, "mean_absolute_difference_in_changes_between_members_as_percent_of_their_mean_size": 20.0}, "optB88-vdW against r²SCAN+rVV10": {"on_each_member's_sign": {"agree": 3, "disagree": 0}, "on_each_pair's_order": {"agree": 3, "disagree": 0}, "mean_difference": 0.0633, "mean_absolute_difference_as_percent_of_the_mean_size": 13.3, "mean_absolute_difference_in_changes_between_members_as_percent_of_their_mean_size": 21.2}}}, {"quantity": "the whole precursor's adsorption energy on the layer with one molecule missing, in eV", "methods_and_checks": ["Plane-wave PAW DFT on slabs in the DFT code. Learned potentials proposed the structures, r²SCAN+rVV10 converged them, and any other method is a single point on those. Energies have no zero-point terms. Each member has the fastest of its searched reactions, by transition-state theory at 250 °C and 10 Pa, so the sort can change along the series. A product can fall back until its by-product leaves, or until a further step uses it up, which is assumed to take a second. An H atom that splits off an arriving molecule on a metal is assumed not to return. The layer is one packing in a small periodic cell, on an ideal slab, and a missing molecule repeats in every cell. A real layer has a range of gaps, and boundaries and dirt, and can spread aside to make room. A co-reactant can also change it, as by hydrolysing a silane's remaining ligands. So these numbers don't say whether a real film grows. No barrier in a layer has been checked against a measurement. Forty cases on layers were searched again, from another seed and with twice the effort. In r²SCAN+rVV10, 76 bound states moved by 0.06 eV on average (5% of the binding), and three were lower by 0.2 to 0.9 eV. 126 reactions' tops moved by 0.15 eV (13% of their mean distance from the gas's level): 12 were lower by 0.2 to 1.3 eV, and 14 higher by 0.2 to 1.0. So the fastest rate at 250 °C moved over a hundredfold on 17 of 75 faces. Both searches share their potentials and their rules for sites, and can miss the same path. These are calculated steps on ideal slabs, and no forecast of whether or where a film grows, even where the methods agree. A rule that we built on such steps called 22 of 50 published cases of selective deposition rightly (44%), where always saying “no selectivity” gets 25."], "members": [{"member": "amorphous Al₂O₃ with 7.2 OH per nm²", "r²SCAN+rVV10": -1.1, "rev-vdW-DF2": -0.89, "optB88-vdW": -1.08, "HSE06-D3(BJ)": -1.31}, {"member": "bare Mo(110)", "note": "It binds more strongly beyond a barrier to its entry. It's held by a transfer of charge, with no bond, and so this depends on its coverage.", "r²SCAN+rVV10": -0.9, "rev-vdW-DF2": -0.71, "optB88-vdW": -0.89}, {"member": "bare TiN(100)", "r²SCAN+rVV10": -3.37, "rev-vdW-DF2": -2.68, "optB88-vdW": -2.97}], "agreement": {"margin": 0.1, "all methods": {"on_each_member's_sign": {"agree": 3, "disagree": 0}, "on_each_pair's_order": {"agree": 3, "disagree": 0}}, "rev-vdW-DF2 against r²SCAN+rVV10": {"on_each_member's_sign": {"agree": 3, "disagree": 0}, "on_each_pair's_order": {"agree": 3, "disagree": 0}, "mean_difference": 0.363, "mean_absolute_difference_as_percent_of_the_mean_size": 20.3, "mean_absolute_difference_in_changes_between_members_as_percent_of_their_mean_size": 20.2}, "optB88-vdW against r²SCAN+rVV10": {"on_each_member's_sign": {"agree": 3, "disagree": 0}, "on_each_pair's_order": {"agree": 3, "disagree": 0}, "mean_difference": 0.143, "mean_absolute_difference_as_percent_of_the_mean_size": 8.0, "mean_absolute_difference_in_changes_between_members_as_percent_of_their_mean_size": 15.8}}}, {"quantity": "the energy of the fastest reaction's top on the layer with one molecule missing, from the reactants, in eV", "methods_and_checks": ["Plane-wave PAW DFT on slabs in the DFT code. Learned potentials proposed the structures, r²SCAN+rVV10 converged them, and any other method is a single point on those. Energies have no zero-point terms. Each member has the fastest of its searched reactions, by transition-state theory at 250 °C and 10 Pa, so the sort can change along the series. A product can fall back until its by-product leaves, or until a further step uses it up, which is assumed to take a second. An H atom that splits off an arriving molecule on a metal is assumed not to return. The layer is one packing in a small periodic cell, on an ideal slab, and a missing molecule repeats in every cell. A real layer has a range of gaps, and boundaries and dirt, and can spread aside to make room. A co-reactant can also change it, as by hydrolysing a silane's remaining ligands. So these numbers don't say whether a real film grows. No barrier in a layer has been checked against a measurement. Forty cases on layers were searched again, from another seed and with twice the effort. In r²SCAN+rVV10, 76 bound states moved by 0.06 eV on average (5% of the binding), and three were lower by 0.2 to 0.9 eV. 126 reactions' tops moved by 0.15 eV (13% of their mean distance from the gas's level): 12 were lower by 0.2 to 1.3 eV, and 14 higher by 0.2 to 1.0. So the fastest rate at 250 °C moved over a hundredfold on 17 of 75 faces. Both searches share their potentials and their rules for sites, and can miss the same path. These are calculated steps on ideal slabs, and no forecast of whether or where a film grows, even where the methods agree. A rule that we built on such steps called 22 of 50 published cases of selective deposition rightly (44%), where always saying “no selectivity” gets 25."], "members": [{"member": "amorphous Al₂O₃ with 7.2 OH per nm²", "note": "[C₆H₁₃S]* + MoO₂Cl₂ → Cl* + [C₆H₁₃S]MoO₂Cl, where the inhibitor's group is in square brackets. Its top is a constrained structure, and no saddle. Somewhere on its path other bonds changed too, or an inhibitor was pushed up. Its products apart lie higher still.", "r²SCAN+rVV10": 0.02, "rev-vdW-DF2": 0.19, "optB88-vdW": -0.01, "HSE06-D3(BJ)": 0.02}, {"member": "bare Mo(110)", "note": "MoO₂Cl₂ → MoOCl₂* + O*. Its top is a constrained structure, and no saddle. Somewhere on its path inhibitors have moved across the face, with no barrier calculated for that.", "r²SCAN+rVV10": -0.4, "rev-vdW-DF2": -0.11, "optB88-vdW": -0.38}, {"member": "bare TiN(100)", "note": "[C₆H₁₃S]* + MoO₂Cl₂ → Cl* + [C₆H₁₃S]MoO₂Cl, where the inhibitor's group is in square brackets. Its top is a constrained structure, and no saddle.", "r²SCAN+rVV10": -0.31, "rev-vdW-DF2": -0.06, "optB88-vdW": -0.35}], "agreement": {"margin": 0.1, "all methods": {"on_each_member's_sign": {"agree": 1, "disagree": 0, "too_close_to_tell": 2}, "on_each_pair's_order": {"agree": 2, "disagree": 0, "too_close_to_tell": 1}}, "rev-vdW-DF2 against r²SCAN+rVV10": {"on_each_member's_sign": {"agree": 1, "disagree": 0, "too_close_to_tell": 2}, "on_each_pair's_order": {"agree": 2, "disagree": 0, "too_close_to_tell": 1}, "mean_difference": 0.237, "mean_absolute_difference_as_percent_of_the_mean_size": 97.3, "mean_absolute_difference_in_changes_between_members_as_percent_of_their_mean_size": 28.6}, "optB88-vdW against r²SCAN+rVV10": {"on_each_member's_sign": {"agree": 2, "disagree": 0, "too_close_to_tell": 1}, "on_each_pair's_order": {"agree": 2, "disagree": 0, "too_close_to_tell": 1}, "mean_difference": -0.0167, "mean_absolute_difference_as_percent_of_the_mean_size": 12.3, "mean_absolute_difference_in_changes_between_members_as_percent_of_their_mean_size": 14.3}}}]}